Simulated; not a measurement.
{"series": "Selective deposition: Si(NCO)₄ [tetrakis(isocyanato)silane] on a layer of aniline on each surface", "what_changes": "the surface", "about": "These values are gathered from the members' own records, and the series may have further members that aren't given here. A pair of members is compared in the methods that have both. The methods disagree on it if two put it in opposite orders, each by more than any stated margin, and it's otherwise too close to tell if one is within that margin. Signs are counted likewise. A percentage is null where the mean size is within the margin. Agreement between methods doesn't show that they're right.", "quantities": [{"quantity": "the whole precursor's adsorption energy on the full layer, in eV", "methods_and_checks": ["Plane-wave PAW DFT on slabs in the DFT code. Learned potentials proposed the structures, r²SCAN+rVV10 converged them, and any other method is a single point on those. Energies have no zero-point terms. Each member has the fastest of its searched reactions, by transition-state theory at 250 °C and 10 Pa, so the sort can change along the series. A product can fall back until its by-product leaves, or until a further step uses it up, which is assumed to take a second. An H atom that splits off an arriving molecule on a metal is assumed not to return. The layer is one packing in a small periodic cell, on an ideal slab, and a missing molecule repeats in every cell. A real layer has a range of gaps, and boundaries and dirt, and can spread aside to make room. A co-reactant can also change it, as by hydrolysing a silane's remaining ligands. So these numbers don't say whether a real film grows. No barrier in a layer has been checked against a measurement. Forty cases on layers were searched again, from another seed and with twice the effort. In r²SCAN+rVV10, 76 bound states moved by 0.06 eV on average (5% of the binding), and three were lower by 0.2 to 0.9 eV. 126 reactions' tops moved by 0.15 eV (13% of their mean distance from the gas's level): 12 were lower by 0.2 to 1.3 eV, and 14 higher by 0.2 to 1.0. So the fastest rate at 250 °C moved over a hundredfold on 17 of 75 faces. Both searches share their potentials and their rules for sites, and can miss the same path. These are calculated steps on ideal slabs, and no forecast of whether or where a film grows, even where the methods agree. A rule that we built on such steps called 22 of 50 published cases of selective deposition rightly (44%), where always saying “no selectivity” gets 25."], "members": [{"member": "bare Mo(110)", "r²SCAN+rVV10": -0.79, "rev-vdW-DF2": -0.65, "optB88-vdW": -0.86}, {"member": "bare Ru(0001)", "r²SCAN+rVV10": -1.77, "rev-vdW-DF2": -1.49, "optB88-vdW": -1.7}]}, {"quantity": "the energy of the fastest reaction's top on the full layer, from the reactants, in eV"}, {"quantity": "the whole precursor's adsorption energy on the layer with one molecule missing, in eV", "methods_and_checks": ["Plane-wave PAW DFT on slabs in the DFT code. Learned potentials proposed the structures, r²SCAN+rVV10 converged them, and any other method is a single point on those. Energies have no zero-point terms. Each member has the fastest of its searched reactions, by transition-state theory at 250 °C and 10 Pa, so the sort can change along the series. A product can fall back until its by-product leaves, or until a further step uses it up, which is assumed to take a second. An H atom that splits off an arriving molecule on a metal is assumed not to return. The layer is one packing in a small periodic cell, on an ideal slab, and a missing molecule repeats in every cell. A real layer has a range of gaps, and boundaries and dirt, and can spread aside to make room. A co-reactant can also change it, as by hydrolysing a silane's remaining ligands. So these numbers don't say whether a real film grows. No barrier in a layer has been checked against a measurement. Forty cases on layers were searched again, from another seed and with twice the effort. In r²SCAN+rVV10, 76 bound states moved by 0.06 eV on average (5% of the binding), and three were lower by 0.2 to 0.9 eV. 126 reactions' tops moved by 0.15 eV (13% of their mean distance from the gas's level): 12 were lower by 0.2 to 1.3 eV, and 14 higher by 0.2 to 1.0. So the fastest rate at 250 °C moved over a hundredfold on 17 of 75 faces. Both searches share their potentials and their rules for sites, and can miss the same path. These are calculated steps on ideal slabs, and no forecast of whether or where a film grows, even where the methods agree. A rule that we built on such steps called 22 of 50 published cases of selective deposition rightly (44%), where always saying “no selectivity” gets 25."], "members": [{"member": "bare Mo(110)", "r²SCAN+rVV10": -2.9, "rev-vdW-DF2": -2.57, "optB88-vdW": -2.71}, {"member": "bare Ru(0001)", "r²SCAN+rVV10": -3.26, "rev-vdW-DF2": -2.93, "optB88-vdW": -2.92}]}, {"quantity": "the energy of the fastest reaction's top on the layer with one molecule missing, from the reactants, in eV"}]}